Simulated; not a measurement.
{"formula": "Ba2RhN2", "space_group": "I4/mmm", "property": "orbital make-up of the electronic states", "method": {"name": "r²SCAN, with Löwdin's projections of the states", "program": "our DFT code", "known_error": "In our tests on 61 crystals, our DFT code and VASP agreed within 0.05 eV on a centre and 1 point on a share nine times in ten, but another choice of orbitals often changes a share by 10 to 60% of itself, and typically moves a centre by 0.1 eV, or by 0.3 for an early metal's d and 0.7 for a metal's p."}, "notes": ["Our DFT code projects the states on free atoms' orbitals, made orthogonal by Löwdin's method, and our own script averages over energy, so counts and shares are approximate.", "A shell's centre is the mean energy of the middle 80% of its filled states, over all its element's atoms, and its marks are the means around their 10% and 90% points. Its count includes its share of the bonds, so a formally empty shell has one too.", "What a shell has below the lowest energy that is counted, as in the 2s bands of N, O and F, is left out, so its count can be short.", "Energies are from the Fermi level, and states are counted down to −12 eV, or −17 for Ba 5p. A shell may have gaps between its marks, so its centre is a mean and needn't be a level. Weight in a distant band can pull a mark far out, and the centre too.", "Densities of states are of both spins, and are converged to about 5%, except beside narrow peaks and in dips. Those at the Fermi level are averaged over about 0.1 eV, so beside a steep edge they take in its tail.", "The rest of the states lies in shells that aren't named, such as most elements' outer s, or in no orbital, as between the atoms. Most metals' empty p shells aren't projected on, so their neighbours' counts and shares take in part of that weight.", "The empty d shell of Ba is projected on for the shares, and not for the counts.", "The d shell of Ba is wide enough to take in part of the neighbours' states, so its weight at the Fermi level can be too high.", "These states are calculated without spin–orbit coupling, which would split Ba 5p.", "The remaining notes are on the crystal's structure and ground state.", "r²SCAN can give a metal moments that are too large, or that the real one lacks, and can choose the wrong order."], "caution": "The crystal's structure or ground state is in some doubt; see the notes after the results.", "structure": {"cell": {"a": 4.138, "c": 13.09}, "sites": [["Ba", "4e", 0, 0, 0.3574], ["Rh", "2a", 0, 0, 0], ["N", "4e", 0, 0, 0.1409]], "relaxed_in": "r²SCAN", "starting_structure": "a guess, made by putting other elements into a structure that a learned potential had relaxed, and scaling its cell"}, "values": {"filled_shells": {"Ba 5p": {"electrons_per_atom": 6.0, "centre_eV": -13.14, "lower_mark_eV": -14.2, "upper_mark_eV": -12.5}, "Rh 4d": {"electrons_per_atom": 7.7, "centre_eV": -2.99, "lower_mark_eV": -5.0, "upper_mark_eV": -1.2}, "N 2p": {"electrons_per_atom": 4.3, "centre_eV": -2.88, "lower_mark_eV": -5.0, "upper_mark_eV": -1.4}}, "states_at_the_fermi_level_per_eV_per_atom": 0.68, "mean_states_per_eV_per_atom_in_ranges_from_the_fermi_level": {"−1.5 to 0 eV": 0.3, "−0.3 to 0 eV": 0.61, "0 to 0.3 eV": 0.63, "0 to 1.5 eV": 0.45}, "shares_at_the_fermi_level_percent": {"N 2p": 41, "Rh 4d": 38, "Ba 5d": 17, "the rest": 4}, "states_at_the_fermi_level_per_eV_per_atom_of_its_element": {"Ba 5d": 0.29, "Rh 4d": 1.3, "N 2p": 0.69}}, "ground_state": {"method": "r²SCAN", "program": "our DFT code", "energy_above_hull_meV_per_atom": 101, "magnetic_order": "ferromagnetic"}, "notes_on_the_results": {"notes": ["Within 1.5 eV of the Fermi level the density of states, per eV and atom and averaged over about 0.1 eV, is highest (0.77) at +0.35 eV. It stays above half of that from −0.33 to +0.88 eV. Within 1.5 eV of the Fermi level it is lowest (0.031) at −0.50 eV.", "The remaining notes are on the crystal's structure and ground state.", "A distortion to a lower symmetry strains the crystal by up to 0.4%, which is averaged out in the structure that is given.", "The ground state leaves out spin–orbit coupling, which is strong on Rh, and can change or remove the moments, and with them the order and any gap."]}, "run_times": {"this_property": ["Our DFT code, r²SCAN single point with density of states, 2 runs (5 atoms, 9×9×9 k-mesh, 17×17×17 k-mesh for the density of states, spin-polarised): 36 to 42 s each on 16 vCPUs (AMD EPYC).", "Of these, the runs added for the analysis of the shells (methods run: r²SCAN) used 11 vCPU-minutes.", "Of these, the runs added for the analysis of the Fermi level (methods run: r²SCAN) used 9.6 vCPU-minutes.", "A calculation may also rest on runs that weren't added for it."]}}